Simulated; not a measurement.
{"material": "Fm-3m SrF₂(110) on P4₂/mnm SnO₂(100)", "family": "junctions of semiconductors and insulators", "design": {"substrate": "SnO2", "film": "SrF2", "fit": 1}, "method": "One abrupt interface between two stoichiometric slabs in vacuum, at 0 K, with the film strained to the substrate. Indices are on the axes of each space group's standard setting. Each crystal was relaxed beforehand in r²SCAN+rVV10 in VASP. The learned potential PET-MAD ranked its faces and endings, and with D3 chose the arrangement, and but for magnetic metals and some other magnets set the film's thinning and inner displacements and each slab's far face, which DFT holds as they are. r²SCAN+rVV10 in our DFT code (PAW, 480 eV, dipole correction) relaxed up to 6 Å on each side of the interface, and the same atoms of each slab alone, for up to three pairs of endings. The values are those of the pair with the highest work of separation less the cost of its two cuts, which is the potential's less what the bare slabs gain in DFT. Band edges are those of the unstrained bulk crystals in HSE06, plus any spin–orbit shift from r²SCAN in VASP, lined up by the atoms' potentials in each slab's middle, and followed to the interface along any field there.", "check_against_measurements": {"summary": "The valence offsets were compared with published measurements on 103 pairs, whatever face was measured, and the conduction offsets on 40, many of them derived from measured gaps. They were 0.91 and 0.93 eV off (root mean square). Half of the valence offsets were within 0.38 eV, but 19 missed by over 1 eV, and the worst by 3.9 eV. Sorted afterwards, those with a face that is said to be made neutral by a partly filled plane, or with a warning of a field, did no better than predicting no change, and those with a gap of over 6 eV were about 1.2 eV off. The work and the dipole are unchecked. About a fifth of the library was added after this comparison: most of its magnets, ordered alloys and semimetals, every crystal of over 24 atoms, and those with Pr, Nd or a noble gas.", "properties": {"valence offset": {"bar": "missed, with a mean error in a change of 0.92 eV, against a bar of 0.35 and 1.76 for predicting no change", "least_change_taken_as_resolved": "0.95 eV"}, "conduction offset": {"bar": "missed, with a mean error in a change of 0.70 eV, against a bar of 0.35 and 1.42 for predicting no change", "least_change_taken_as_resolved": "0.95 eV"}}}, "known_limit": "Our DFT code often warns that a k-mesh, which is shifted off Γ, lacks the crystal's symmetry. For 107 bulk crystals with that warning, the HSE06 gaps were within 0.1 eV of VASP's. Its effect on the slabs is untested.", "warnings": ["Nothing tests how far the two crystals would react in time, or whether this interface could be grown. Other faces, endings or oxygen contents can give very different values."], "caution": "Some of these results are doubtful; see the notes after them.", "substrate": {"formula": "SnO2", "space_group": "P4_2/mnm", "lattice_lengths_A": [4.752, 4.752, 3.205], "face": "(100)", "cells_in_the_ending": 1, "outer_planes_before_relaxing": "O, Sn at 0.9 Å, O at 1.8 Å, O at 2.4 Å", "on_the_relaxed_bare_face": "each element's outermost atom lies at a depth of 0.0 Å for O and 1.0 Å for Sn", "hse06_gap_eV": 2.85, "r2scan_rvv10_gap_without_spin_orbit_coupling_eV": 1.75, "spin_orbit_coupling_included": true, "bare_ionisation_energy_eV": 9.28, "bare_electron_affinity_eV": 6.43}, "film": {"formula": "SrF2", "space_group": "Fm-3m", "lattice_lengths_A": [5.774, 5.774, 5.774], "face": "(110)", "cells_in_the_ending": 1, "outer_planes_before_relaxing": "SrF₂, SrF₂ at 2.0 Å", "on_the_relaxed_bare_face": "each element's outermost atom lies at a depth of 0.0 Å for F and 0.1 Å for Sr", "note": "The lattice lengths are the unstrained crystal's, and the bare levels the strained film's.", "hse06_gap_eV": 9.07, "r2scan_rvv10_gap_without_spin_orbit_coupling_eV": 7.5, "spin_orbit_coupling_included": true, "bare_ionisation_energy_eV": 8.64, "bare_electron_affinity_eV": -0.43}, "fit": "2 cells of SrF₂(110) on 3 of SnO₂(100), with [001] along [01-1], in 45.7 Å² and 126 atoms; the film is strained by +0.8% and −3.9% in the plane and +1.5% along its normal", "values": {"valence_offset_eV": -1.77, "conduction_offset_eV": 4.45, "work_of_separation_J_per_m2": 0.67, "shortest_distance_across_A": 2.05, "interface_dipole_eV": -2.4, "alignment": "straddling (type I), with the lower conduction edge in SnO₂ and the higher valence edge in SnO₂"}, "standard_errors": {}, "definitions": {"valence_offset_eV": "The film's valence edge less the substrate's.", "conduction_offset_eV": "The film's conduction edge less the substrate's.", "work_of_separation_J_per_m2": "The energy to part the interface into two relaxed slabs, with the film still strained.", "shortest_distance_across_A": "The shortest distance between an atom of the substrate and one of the film.", "interface_dipole_eV": "How far joining raises the film's levels against the substrate's, from where a common vacuum level puts them."}, "search": ["the learned potential PET-MAD, with D3's dispersion, relaxed 32 placings, and has a work of separation of 0.43 J/m² for this one", "SnO₂ ends, before relaxing and in one cell of its face, in O, Sn at 0.9 Å, O at 1.8 Å, O at 2.4 Å", "SrF₂ ends, before relaxing and in one cell of its face, in SrF₂, SrF₂ at 2.0 Å"], "other_endings": [], "bonding": "shortest distance across 2.05 Å (F–Sn, the film's atom first); contacts within 1.17 times their covalent radii and 0.7 Å of both atoms' shortest: F–Sn 2.2 per nm² at 2.05 Å, Sr–O 4.4 per nm² at 2.50–2.63 Å", "structure": {"cell_A": [[3.205, 4.752, 0.0], [-6.41, 4.752, 0.0], [0.0, 0.0, 51.2]], "symbols": "O Sn O O Sn O O Sn O O Sn O O Sn O O Sn O O Sn O O Sn O O Sn O O Sn O O Sn O O Sn O O Sn O O Sn O O Sn O O Sn O O Sn O O Sn O O Sn O O Sn O O Sn O O Sn O O Sn O O Sn O Sr F F Sr F F Sr F F Sr F F Sr F F Sr F F Sr F F Sr F F Sr F F Sr F F Sr F F Sr F F Sr F F Sr F F Sr F F Sr F F Sr F F Sr F F", "substrate_atoms": 72, "positions_from_the_learned_potential_A": [[-3.21, 6.48, 6.7], [-1.6, 7.07, 7.74], [-3.2, 8.18, 8.59], [-1.6, 5.72, 9.25], [-3.21, 4.76, 10.14], [-4.81, 3.82, 11.04], [-3.2, 6.2, 11.6], [-1.6, 7.13, 12.51], [-3.2, 8.05, 13.43], [-1.6, 5.68, 13.96], [-3.2, 4.75, 14.88], [-4.81, 3.83, 15.81], [-3.2, 6.2, 16.34], [-1.6, 7.13, 17.26], [-3.2, 8.05, 18.18], [-1.6, 5.68, 18.71], [-3.2, 4.75, 19.64], [-4.8, 3.84, 20.57], [-3.19, 6.2, 21.11], [-1.6, 7.14, 22.02], [-3.2, 8.07, 22.93], [-1.59, 5.81, 23.61], [-3.2, 4.74, 24.42], [-4.82, 4.4, 25.57], [-0.0, 1.73, 6.7], [-4.81, 7.07, 7.74], [0.0, 3.43, 8.59], [-4.81, 5.72, 9.25], [-0.0, 0.01, 10.14], [1.6, 3.82, 11.04], [0.0, 1.45, 11.6], [1.6, 2.38, 12.51], [0.0, 3.3, 13.43], [-4.81, 5.68, 13.96], [0.0, 0.0, 14.88], [1.6, 3.83, 15.81], [-0.0, 1.45, 16.34], [1.6, 2.38, 17.26], [0.0, 3.3, 18.18], [-4.81, 5.68, 18.71], [0.0, 0.0, 19.64], [1.6, 3.83, 20.56], [-0.01, 1.44, 21.11], [-4.8, 7.13, 21.98], [0.0, 3.34, 22.89], [-4.81, 5.75, 23.47], [-3.22, 9.48, 24.38], [1.62, 3.99, 25.37], [-0.0, 6.48, 6.7], [-1.6, 2.32, 7.74], [-3.2, 3.43, 8.59], [1.6, 5.72, 9.25], [-0.0, 4.76, 10.14], [-1.6, 3.82, 11.04], [0.0, 6.2, 11.6], [-1.6, 2.38, 12.51], [-3.2, 3.3, 13.43], [1.6, 5.68, 13.96], [-0.0, 4.75, 14.88], [-1.6, 3.83, 15.81], [0.0, 6.2, 16.34], [-1.6, 2.38, 17.26], [-3.2, 3.3, 18.18], [1.6, 5.68, 18.71], [-0.0, 4.75, 19.64], [-1.61, 3.83, 20.57], [-0.0, 6.19, 21.13], [-1.61, 2.39, 22.01], [-3.21, 3.34, 22.95], [1.59, 5.83, 23.58], [0.01, 4.66, 24.41], [-1.6, 4.04, 25.45], [-1.73, 3.17, 44.36], [-2.53, 5.48, 44.49], [-4.14, 3.25, 44.5], [-1.74, 6.74, 42.5], [-2.5, 1.99, 42.41], [-0.97, 4.36, 42.41], [-1.74, 3.17, 40.34], [-2.5, 5.56, 40.38], [-4.18, 3.17, 40.38], [-1.74, 6.74, 38.29], [-2.5, 1.99, 38.29], [-0.97, 4.36, 38.29], [-1.74, 3.17, 36.22], [-2.5, 5.55, 36.22], [-4.18, 3.17, 36.22], [-1.74, 6.74, 34.15], [-2.5, 1.99, 34.15], [-0.97, 4.36, 34.15], [-1.73, 3.17, 32.05], [-2.49, 5.55, 32.11], [-4.18, 3.17, 32.1], [-1.73, 6.73, 29.93], [-2.47, 1.98, 30.03], [-0.99, 4.37, 30.02], [-1.72, 3.21, 27.99], [-2.55, 5.54, 27.91], [-4.1, 3.22, 28.06], [-4.94, 5.55, 44.36], [0.68, 3.1, 44.49], [-0.94, 0.87, 44.5], [1.47, 4.36, 42.5], [-5.71, 4.37, 42.41], [-4.17, 6.73, 42.41], [-4.94, 5.55, 40.34], [0.71, 3.18, 40.38], [-0.97, 0.79, 40.38], [1.47, 4.36, 38.29], [-5.7, 4.36, 38.29], [-4.18, 6.74, 38.29], [-4.94, 5.55, 36.22], [0.71, 3.18, 36.22], [-0.97, 0.8, 36.22], [1.47, 4.36, 34.15], [-5.7, 4.36, 34.15], [-4.18, 6.74, 34.15], [-4.94, 5.55, 32.06], [0.71, 3.19, 32.09], [-0.97, 0.79, 32.1], [1.47, 4.36, 29.91], [-5.72, 4.36, 30.05], [-4.17, 6.72, 30.05], [-4.95, 5.51, 28.04], [0.67, 3.07, 28.04], [-0.95, 0.88, 27.89]], "relaxed_positions_A": [[-3.21, 6.48, 6.7], [-1.6, 7.07, 7.74], [-3.2, 8.18, 8.59], [-1.6, 5.72, 9.25], [-3.21, 4.76, 10.14], [-4.81, 3.82, 11.04], [-3.2, 6.2, 11.6], [-1.6, 7.13, 12.51], [-3.2, 8.05, 13.43], [-1.6, 5.68, 13.96], [-3.2, 4.75, 14.88], [-4.81, 3.83, 15.81], [-3.2, 6.2, 16.34], [-1.6, 7.13, 17.26], [-3.2, 8.05, 18.18], [-1.6, 5.68, 18.71], [-3.2, 4.75, 19.64], [-4.81, 3.83, 20.54], [-3.2, 6.2, 21.11], [-1.62, 7.17, 22.02], [-3.2, 8.13, 22.96], [-1.59, 5.81, 23.57], [-3.21, 4.72, 24.33], [-4.74, 4.17, 25.48], [-0.0, 1.73, 6.7], [-4.81, 7.07, 7.74], [0.0, 3.43, 8.59], [-4.81, 5.72, 9.25], [-0.0, 0.01, 10.14], [1.6, 3.82, 11.04], [0.0, 1.45, 11.6], [1.6, 2.38, 12.51], [0.0, 3.3, 13.43], [-4.81, 5.68, 13.96], [0.0, 0.0, 14.88], [1.6, 3.83, 15.81], [0.0, 1.45, 16.34], [1.6, 2.38, 17.26], [0.0, 3.3, 18.18], [-4.81, 5.68, 18.71], [0.0, 0.0, 19.64], [1.61, 3.83, 20.56], [0.01, 1.45, 21.09], [-4.79, 7.15, 22.02], [-0.03, 3.33, 22.84], [-4.81, 5.79, 23.52], [-3.24, 9.56, 24.52], [1.54, 3.93, 25.35], [-0.0, 6.48, 6.7], [-1.6, 2.32, 7.74], [-3.2, 3.43, 8.59], [1.6, 5.72, 9.25], [-0.0, 4.76, 10.14], [-1.6, 3.82, 11.04], [0.0, 6.2, 11.6], [-1.6, 2.38, 12.51], [-3.2, 3.3, 13.43], [1.6, 5.68, 13.96], [0.0, 4.75, 14.88], [-1.6, 3.83, 15.81], [0.0, 6.2, 16.34], [-1.6, 2.38, 17.26], [-3.2, 3.3, 18.18], [1.6, 5.68, 18.71], [0.0, 4.75, 19.64], [-1.61, 3.81, 20.53], [-0.03, 6.19, 21.1], [-1.61, 2.34, 21.97], [-3.2, 3.35, 22.87], [1.56, 5.79, 23.53], [0.0, 4.64, 24.34], [-1.62, 4.01, 25.36], [-1.64, 2.96, 44.21], [-2.44, 5.26, 44.35], [-4.05, 3.03, 44.35], [-1.64, 6.52, 42.35], [-2.41, 1.77, 42.26], [-0.87, 4.14, 42.26], [-1.64, 2.96, 40.2], [-2.4, 5.34, 40.23], [-4.09, 2.95, 40.23], [-1.64, 6.52, 38.15], [-2.4, 1.77, 38.15], [-0.88, 4.14, 38.15], [-1.64, 2.96, 36.07], [-2.4, 5.34, 36.07], [-4.08, 2.95, 36.07], [-1.64, 6.52, 34.0], [-2.4, 1.77, 34.0], [-0.88, 4.14, 34.0], [-1.65, 2.97, 31.91], [-2.38, 5.34, 31.96], [-4.08, 2.97, 31.87], [-1.57, 6.59, 29.78], [-2.19, 1.7, 29.69], [-0.9, 4.23, 29.9], [-1.54, 3.19, 27.72], [-2.36, 5.5, 27.74], [-3.87, 3.17, 28.05], [-4.84, 5.33, 44.21], [0.77, 2.88, 44.35], [-0.84, 0.66, 44.35], [1.56, 4.14, 42.35], [-5.61, 4.15, 42.26], [-4.08, 6.52, 42.26], [-4.85, 5.33, 40.2], [0.8, 2.96, 40.23], [-0.88, 0.58, 40.23], [1.56, 4.14, 38.15], [-5.61, 4.15, 38.15], [-4.08, 6.52, 38.15], [-4.85, 5.33, 36.07], [0.8, 2.96, 36.07], [-0.88, 0.58, 36.07], [1.56, 4.14, 34.0], [-5.61, 4.15, 34.0], [-4.08, 6.52, 34.0], [-4.83, 5.33, 31.93], [0.78, 2.93, 31.97], [-0.88, 0.58, 31.98], [1.53, 4.08, 30.0], [-5.71, 4.3, 29.75], [-3.97, 6.52, 29.95], [-4.73, 5.41, 27.8], [0.77, 2.87, 28.13], [-0.16, 1.37, 26.09]], "largest_force_eV_per_A": 0.062}, "notes_on_the_results": {"warnings": ["The joined cell has rearranged, moving an atom of F in SrF₂ by 2.0 Å, and another search could end elsewhere."]}, "run_times": ["structure search with the learned potential PET-MAD and D3 (126 atoms): 203 s on 16 vCPUs (Intel Xeon).", "r²SCAN+rVV10 potentials and edges of a bulk crystal in our DFT code, 2 runs (3 to 6 atoms): 6 to 8 s each on 16 vCPUs (Intel Xeon).", "HSE06 band edges of a bulk crystal in our DFT code, 2 runs (3 to 6 atoms): 5 to 9 s each on 16 vCPUs (AMD EPYC, Intel Xeon).", "r²SCAN+rVV10 relaxation of a slab in our DFT code, 3 runs (54 to 126 atoms): 23 to 721 s each on 16 vCPUs (AMD EPYC).", "r²SCAN+rVV10 single point of a slab in our DFT code, 3 runs (54 to 126 atoms): 21 to 119 s each on 16 vCPUs (AMD EPYC)."]}